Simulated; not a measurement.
{"formula": "CaAg5Zn7", "space_group": "Imm2", "property": "Bader charges", "method": {"name": "r²SCAN, with Bader's analysis of the density", "program": "our DFT code", "known_error": "In our tests on over 100 crystals, our DFT code's and VASP's mean charges of an element differed by 0.01 e in the median, and by about 0.3 e at most, in perchlorates, where our DFT code's match a calculation with all the electrons."}, "notes": ["Sites are numbered by element in the order of the structure's list, and are given only where an element's atoms differ by 0.05 e or more.", "A Bader charge is not an oxidation state: in a salt it's usually smaller, and in an alloy it also counts how the atoms share the space.", "Our own script averages the atoms' charges, and gives any maximum of the density on a bond between two like atoms of a non-metal or metalloid to those atoms.", "Electrons between the atoms, as in an electride, count as an atom's unless the density has a maximum there."], "structure": {"cell": {"a": 5.517, "b": 9.085, "c": 8.945}, "sites": [["Ca", "2a", 0, 0, 0], ["Ag", "2b", 0, 0.5, 0.293], ["Ag", "8e", 0.2483, 0.2607, 0.7557], ["Zn", "2a", 0, 0, 0.362], ["Zn", "2a", 0, 0, 0.6479], ["Zn", "2b", 0, 0.5, 0.6976], ["Zn", "4d", 0, 0.2748, 0.5035], ["Zn", "4d", 0, 0.3569, 0.0105]], "relaxed_in": "r²SCAN", "starting_structure": "a guess, made by putting other elements into a known structure and scaling its cell"}, "values": {"mean_charges_e": {"Ca": 1.43, "Ag": -0.39, "Zn": 0.08}, "charges_of_unlike_sites_e": {"Ag1": -0.34, "Ag2": -0.41}, "mean_basin_volumes_Å3": {"Ca": 14.3, "Ag": 19.4, "Zn": 16.1}}, "ground_state": {"method": "r²SCAN", "program": "our DFT code", "energy_above_hull_meV_per_atom": 87, "magnetic_order": "none"}, "run_times": {"this_property": ["Our DFT code, r²SCAN single point with Bader charges (13 atoms, 384 k-points): 21 s on 16 vCPUs (AMD EPYC)."]}}